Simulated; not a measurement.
{"formula": "BiCuS", "space_group": "Pnma", "property": "Bader charges", "method": {"name": "r²SCAN, with Bader's analysis of the density", "program": "our DFT code", "known_error": "In our tests on over 100 crystals, our DFT code's and VASP's mean charges of an element differed by 0.01 e in the median, and by about 0.3 e at most, in perchlorates, where our DFT code's match a calculation with all the electrons."}, "notes": ["A Bader charge is not an oxidation state: in a salt it's usually smaller, and in an alloy it also counts how the atoms share the space.", "Our own script averages the atoms' charges, and gives any maximum of the density on a bond between two like atoms of a non-metal or metalloid to those atoms.", "Electrons between the atoms, as in an electride, count as an atom's unless the density has a maximum there.", "The values leave out spin–orbit coupling.", "The remaining notes are on the crystal's structure and ground state.", "r²SCAN puts Cu's and Ag's filled d levels too high, so such a compound's gap is typically 0.6 to 1.1 eV too narrow, and can close."], "structure": {"cell": {"a": 12.046, "b": 4.061, "c": 5.859}, "sites": [["Bi", "4c", 0.0172, 0.25, 0.1885], ["Cu", "4c", 0.2126, 0.25, 0.4924], ["S", "4c", 0.3103, 0.25, 0.1626]], "relaxed_in": "r²SCAN", "starting_structure": "a guess, made by putting other elements into another crystal's structure, and relaxing or resizing it with learned potentials"}, "values": {"mean_charges_e": {"Bi": 0.39, "Cu": 0.46, "S": -0.85}, "mean_basin_volumes_Å3": {"Bi": 32.1, "Cu": 15.3, "S": 24.3}}, "ground_state": {"method": "r²SCAN", "program": "our DFT code", "energy_above_hull_meV_per_atom": 75, "magnetic_order": "none"}, "notes_on_the_results": {"notes": ["The remaining notes are on the crystal's structure and ground state.", "Spin–orbit coupling takes the ground state's density of states at the Fermi level from 0.03 to 0.08 per eV per atom."]}, "run_times": {"this_property": ["Our DFT code, r²SCAN single point with Bader charges (12 atoms, 324 k-points): 14 s on 16 vCPUs (AMD EPYC)."]}}